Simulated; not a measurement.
{"formula": "LaAlBi2", "space_group": "P6/mmm", "property": "Bader charges", "method": {"name": "r²SCAN+rVV10, with Bader's analysis of the density", "program": "our DFT code", "known_error": "In our tests on over 100 crystals, our DFT code's and VASP's mean charges of an element differed by 0.01 e in the median, and by about 0.3 e at most, in perchlorates, where our DFT code's match a calculation with all the electrons."}, "notes": ["Sites are numbered by element in the order of the structure's list, and are given only where an element's atoms differ by 0.05 e or more.", "A Bader charge is not an oxidation state: in a salt it's usually smaller, and in an alloy it also counts how the atoms share the space.", "Our own script averages the atoms' charges, and gives any maximum of the density on a bond between two like atoms of a non-metal or metalloid to those atoms.", "Electrons between the atoms, as in an electride, count as an atom's unless the density has a maximum there.", "The values leave out spin–orbit coupling."], "structure": {"cell": {"a": 13.76, "c": 4.336}, "sites": [["La", "6l", 0.2266, 0.4532, 0], ["Al", "6j", 0.185, 0, 0], ["Bi", "1b", 0, 0, 0.5], ["Bi", "2d", "1/3", "2/3", 0.5], ["Bi", "3f", 0.5, 0, 0], ["Bi", "6k", 0.3258, 0, 0.5]], "relaxed_in": "r²SCAN+rVV10", "starting_structure": "a guess, made by putting other elements into another crystal's structure, and relaxing or resizing it with learned potentials"}, "values": {"mean_charges_e": {"La": 1.48, "Al": 0.29, "Bi": -0.88}, "charges_of_unlike_sites_e": {"Bi1": -0.33, "Bi2": -1.44, "Bi3": -0.43, "Bi4": -1.02}, "mean_basin_volumes_Å3": {"La": 24.3, "Al": 18.9, "Bi": 37.7}}, "ground_state": {"method": "r²SCAN+rVV10", "program": "our DFT code", "energy_above_hull_meV_per_atom": 42, "magnetic_order": "none"}, "run_times": {"this_property": ["Our DFT code, r²SCAN+rVV10 single point with Bader charges (24 atoms, 192 k-points): 43 s on 16 vCPUs (Intel Xeon)."]}}